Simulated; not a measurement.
{"formula": "Sr3Gd4O9", "space_group": "R3", "property": "surface energy and band edges", "of": {"face": "(0 2 -2 7)", "terminations": ["2 O (out of Sr2GdO2), with Gd (out of Gd2O) at 0.22 Å, SrGd (out of SrGdO2) at 0.36 Å and O at 0.58 Å beneath it as cut", "2 O (out of SrGdO2), with GdO (out of Gd2O) at 0.23 Å, Sr2Gd (out of Sr2GdO2) at 0.46 Å and O at 0.65 Å beneath it as cut"]}, "method": {"name": "r²SCAN on a slab", "program": "dft"}, "notes": ["The cut isn't flat, but goes round some atoms.", "The cut breaks 8.7 Sr–O (2.45 to 2.91 Å) and 7.1 Gd–O (2.22 to 2.27 Å) bonds per nm², for the two new faces together.", "The slab's two sides differ, so its energy and stress are their means, and any pair of numbers is in the order of the terminations.", "The slab is bare and stoichiometric. A learned potential (PET-OMat, with Tb for Gd) chose its cut.", "The remaining notes are on the crystal's structure and ground state.", "The gap in r²SCAN is typically 20 to 30% too narrow, by our tests.", "r²SCAN can choose the wrong magnetic order, or give one to a crystal that really has none."], "caution": "Some of these results are doubtful; see the notes after them.", "values": {"mean_surface_energy_J_per_m2": null, "ionisation_energy_eV": null, "electron_affinity_eV": null}, "structure": {"cell": {"a": 6.008, "c": 25.688}, "sites": [["Sr", "3a", 0, 0, 0], ["Sr", "3a", 0, 0, 0.1771], ["Sr", "3a", 0, 0, 0.5693], ["Gd", "3a", 0, 0, 0.3076], ["Gd", "3a", 0, 0, 0.4333], ["Gd", "3a", 0, 0, 0.7433], ["Gd", "3a", 0, 0, 0.8717], ["O", "9b", 0.0201, 0.6239, 0.0361], ["O", "9b", 0.0665, 0.3369, 0.9226], ["O", "9b", 0.0713, 0.732, 0.4825]], "relaxed_in": "r²SCAN", "starting_structure": "a guess, made by putting other elements into a known structure and scaling its cell", "slab": {"atoms": 128, "thickness_A": 17.0, "surface_cell": {"a": 6.01, "b": 21.21, "gamma": 81.9}}}, "ground_state": {"method": "r²SCAN", "program": "dft", "energy_above_hull_meV_per_atom": 75, "magnetic_order": "ferrimagnetic", "kind_of_order_is_decided_in_this_method": false}, "notes_on_the_results": {"notes": ["Those differ slightly, which adds to the error of any difference between the runs, and can by itself fail a check.", "As cut, the slab has an electric field inside, from a polar cut or from charge that passes between its sides, and it wasn't relaxed. Another termination of this face needn't have one. Such a field tilts a slab's levels, and makes its energy depend on its thickness. So its figures are unreliable, and none is given as a value.", "The remaining notes are on the crystal's structure and ground state.", "The magnetic order is undecided, since the lowest states are too close to rank with confidence. Its opposed Gd moments are equal, as in an antiferromagnet, and it counts as ferrimagnetic only because no symmetry relates their sites."], "on_the_method": {"known_error": "None applies, since it gives no value."}}, "run_times": {"this_property": ["The learned potential PET-OMat, first guess at the structure, which DFT may not use (16 atoms): 12 s on 4 vCPUs (AMD EPYC).", "The learned potential PET-OMat, screening and relaxations of candidate slabs, 6 runs (at most 96 atoms): from 81 s (1 face) to 8.1 min (16 faces) on 16 vCPUs, summing to 23 min.", "r²SCAN single point, 22 runs (spin-polarised): from 33 s (48 atoms, 8 k-points, cell with vacuum) to 18 min (80 atoms, 45 k-points, cell with vacuum) on 16 vCPUs (AMD EPYC), summing to 2.2 h.", "r²SCAN single point, 6 runs (16 atoms, spin-polarised): from 49 s (48 k-points) to 62 s (56 k-points) on 4 vCPUs (AMD EPYC), summing to 5.8 min.", "r²SCAN single point, 3 runs (27 k-points, spin-polarised, cell with vacuum): from 14 min (128 atoms) to 30 min (160 atoms) on 32 vCPUs (Intel Xeon), summing to 64 min.", "r²SCAN single point, 2 runs (48 atoms, spin-polarised, cell with vacuum): 4.0 min (16 k-points) and 17 min (81 k-points) on 16 vCPUs (AMD EPYC).", "r²SCAN relaxation in a fixed cell, 3 runs (spin-polarised, cell with vacuum): from 2.1 min (48 atoms, 6 k-points, 10 steps) to 10 min (80 atoms, 24 k-points, 5 steps) on 16 vCPUs (AMD EPYC), summing to 17 min.", "r²SCAN single point with band energies (80 atoms, 45 k-points, bands at 17 k-points, spin-polarised, cell with vacuum): 19 min on 16 vCPUs (AMD EPYC).", "r²SCAN single point with band energies, 2 runs (16 atoms, bands at 1 k-point, spin-polarised): 20 s (32 k-points) and 21 s (25 k-points) on 4 vCPUs (AMD EPYC).", "HSE06 single point with band energies (16 atoms, 25 k-points, bands at 1 k-point, spin-polarised): 46 s on 16 vCPUs (AMD EPYC).", "HSE06 single point (48 atoms, 8 k-points, spin-polarised, cell with vacuum): 11 min on 16 vCPUs (Intel Xeon).", "Together these used 95 vCPU-hours.", "These runs were for 9 cuts of its faces together."]}}